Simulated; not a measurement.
{"formula": "Zr4Ni2Al5", "space_group": "P2/m", "property": "orbital make-up of the electronic states", "method": {"name": "r²SCAN, with Löwdin's projections of the states", "program": "our DFT code", "known_error": "In our tests on 61 crystals, our DFT code and VASP agreed within 0.05 eV on a centre and 1 point on a share nine times in ten, but another choice of orbitals often changes a share by 10 to 60% of itself, and typically moves a centre by 0.1 eV, or by 0.3 for an early metal's d and 0.7 for a metal's p."}, "notes": ["Our DFT code projects the states on free atoms' orbitals, made orthogonal by Löwdin's method, and our own script averages over energy, so counts and shares are approximate.", "A shell's centre is the mean energy of the middle 80% of its filled states, over all its element's atoms, and its marks are the means around their 10% and 90% points. Its count includes its share of the bonds, so a formally empty shell has one too.", "Energies are from the Fermi level, and states are counted down to −12 eV, or −17 for Zr 4d and Al 3p. A shell may have gaps between its marks, so its centre is a mean and needn't be a level. Weight in a distant band can pull a mark far out, and the centre too.", "Densities of states are of both spins, and are converged to about 5%, except beside narrow peaks and in dips. Those at the Fermi level are averaged over about 0.1 eV, so beside a steep edge they take in its tail.", "The rest of the states lies in shells that aren't named, such as most elements' outer s, or in no orbital, as between the atoms. Most metals' empty p shells aren't projected on, so their neighbours' counts and shares take in part of that weight."], "values": {"filled_shells": {"Zr 4d": {"electrons_per_atom": 3.2, "centre_eV": -2.19, "lower_mark_eV": -4.8, "upper_mark_eV": -0.4}, "Ni 3d": {"electrons_per_atom": 8.8, "centre_eV": -2.51, "lower_mark_eV": -3.5, "upper_mark_eV": -1.3}, "Al 3p": {"electrons_per_atom": 2.3, "centre_eV": -2.75, "lower_mark_eV": -6.3, "upper_mark_eV": -0.6}}, "states_at_the_fermi_level_per_eV_per_atom": 0.47, "mean_states_per_eV_per_atom_in_ranges_from_the_fermi_level": {"−1.5 to 0 eV": 0.69, "−0.3 to 0 eV": 0.51, "0 to 0.3 eV": 0.53, "0 to 1.5 eV": 0.53}, "shares_at_the_fermi_level_percent": {"Zr 4d": 52, "Al 3p": 23, "Ni 3d": 15, "the rest": 9}, "states_at_the_fermi_level_per_eV_per_atom_of_its_element": {"Zr 4d": 0.68, "Ni 3d": 0.39, "Al 3p": 0.24}}, "structure": {"cell": {"a": 6.958, "b": 3.223, "c": 8.725, "beta": 94.23}, "sites": [["Zr", "2m", 0.2655, 0, 0.5572], ["Zr", "2m", 0.3276, 0, 0.1355], ["Ni", "2n", 0.4293, 0.5, 0.3636], ["Al", "1b", 0, 0.5, 0], ["Al", "2n", 0.0502, 0.5, 0.3135], ["Al", "2n", 0.3195, 0.5, 0.8448]], "relaxed_in": "r²SCAN", "starting_structure": "a guess, made by putting other elements into a structure that a learned potential had relaxed, and scaling its cell"}, "ground_state": {"method": "r²SCAN", "program": "our DFT code", "energy_above_hull_meV_per_atom": 147, "magnetic_order": "none"}, "notes_on_the_results": {"notes": ["Within 1.5 eV of the Fermi level the density of states, per eV and atom and averaged over about 0.1 eV, is highest (0.91) at the lower end of that range. Within 1.5 eV of the Fermi level it is lowest (0.36) at +0.70 eV."]}, "run_times": {"this_property": ["Our DFT code, r²SCAN single point with density of states (11 atoms, 220 k-points, 1,600-point k-mesh for the density of states): 34 s on 16 vCPUs (AMD EPYC)."]}}